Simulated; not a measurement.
{"reaction": "RhF6 + Si2H6 → RhHF5 + SiH3SiH2F", "what": "Exchange of ligands in the gas: F on Rh changes places with H on the Si of Si2H6.", "about": "One reaction of two uncharged molecules in the gas. The first is a precursor for atomic layer or chemical vapour deposition, a fragment of one or the product of its earlier exchanges, and the other a co-reactant, etchant, by-product or radical that it may meet. Such reactions run where doses overlap, and are only analogues of those on a surface. The reaction was listed by rule, so the same pair may react faster in another way, and its molecules may never have been made. Each is taken as a monomer, though some, such as BH3 and many of Al's, dimerise. Formulas show which atoms are joined, and no multiple bonds.", "method": {"program": "PySCF 2.15.1, in Gaussian basis sets with density fitting. Elements beyond Kr have scalar-relativistic core potentials, and lighter ones no relativity.", "search": "The learned potential OrbMol-v2 searched each molecule's shapes, conformers and spins. It sought the path from random guesses with the bonds half made, and by drawing the free molecules together, and followed each saddle down on both sides. Isomers of one complex are taken to interconvert freely.", "structures": "The lowest few forms of each molecule and the lowest path's saddles were relaxed in ωB97X-D3(BJ), in def2-TZVP with def2-SVP on C and H. So were that path's intermediates, and the reactants' complex and the deepest one where the potential binds them by over 34 kJ/mol, in one whole spin. That functional also gave the harmonic vibrations (by finite differences), the dipoles, the Mayer bond orders and the Hirshfeld charges, whose free atoms are spherical, spin-restricted Hartree–Fock ones.", "energies": "Single points on those structures in def2-TZVPD, with no counterpoise correction. ωB97M-V is the main method, and each molecule has the spin that is lowest in it. Open shells are unrestricted, and so is a singlet saddle, pair's complex or molecule with a partly filled d shell, where ωB97X-D3(BJ) finds that lower. Those states were tested for stability only in that functional, from which the others start. The d⁰ molecules of Cr, Ru and Os were tested too, unless a doubt says otherwise, but are taken as open shells only where all four functionals prefer that by 8 kJ/mol or more, since exact exchange favours it. Other singlet molecules are restricted and untested. r²SCAN has no exact exchange, and usually puts barriers too low. Spin–orbit coupling is left out, but for the levels of free O, OH and halogen atoms, which are from separate first-order PBE0 runs in our DFT code.", "CCSD(T)": "On restricted Hartree–Fock orbitals with a frozen core, in def2-TZVPP, plus MP2's change on going to def2-QZVPP. It isn't extrapolated to a complete basis. Transition metals' outer s and p shells, and the d shells of Ga to Br and In to I, are correlated in these valence bases with no counterpoise correction, which overbinds their saddles and complexes (by up to 26 kJ/mol, or 39%, in a few tests in MP2).", "thermal_terms": "Ideal gases at 1 bar, of rigid rotors with unscaled harmonic vibrations, each in one conformer. The entropy of modes under about 100 cm⁻¹ is damped by Grimme's formula. All the methods share these terms."}, "known_errors": ["Against measurements on small molecules, ωB97M-V missed three of our five marks. Its reaction enthalpies are off by 7 kJ/mol on average (8%) in 27 cases with no transition metal, which passed, and by 20 (24%) in 14 with one, which missed. Its 16 rates of abstraction are off threefold on average, which passed. Its 12 other rates are off twentyfold, and their changes between like cases by 106%, which missed. The worst are its only two of transition metals: Ti(NMe2)4 with NH3 is ten million times too slow, for no known reason, and Fe(CO)4 with H2, which changes spin, 20,000 times too fast. Its 20 activation energies are off by 7 kJ/mol (42%), which missed. In that order CCSD(T), which lacks that Ti case, is off by 6%, 16%, elevenfold, eightfold and 21%. Four more cases have no calculated rate. Nearly all the rates are of silanes and germanes, and none is of Mo, W, Ru, Rh or Ir, nor of an exchange between centres, a silylation, an addition to an oxo or a transfer of O.", "In 47 random cases with a rate, most of them small, a separate search from other random starts gave one over ten times higher in 1 (2%), by 300,000 times, and over ten times lower in 2.", "DFT refines only the potential's lowest saddle for a stage, unless that fails. "], "molecules": {"RhF6": {"spin": "quartet", "reacting_bonds": ["Rh–F 1.81 Å, order 0.90"], "charges_e": ["Rh +1.05"], "dipole_D": 0.0, "symmetry_number": 24}, "Si2H6": {"spin": "singlet", "reacting_bonds": ["Si–H 1.49 Å, order 0.95"], "charges_e": ["Si +0.20"], "dipole_D": 0.0, "symmetry_number": 6}, "RhHF5": {"spin": "quartet", "other_spins_over_it_kJ_mol": {"doublet, as one determinant that mixes spins (⟨S²⟩ is 1.76 in ωB97M-V), so the pure spin's gap can be far from this": {"ωB97M-V": 28.7, "PW6B95-D3(BJ)": 49.9, "PBE0-D3(BJ)": 57.0, "r²SCAN-D4": 146.2}}, "reacting_bonds": ["Rh–H 1.55 Å, order 0.82"], "charges_e": ["Rh +0.92"], "dipole_D": 2.24, "symmetry_number": 1}, "SiH3SiH2F": {"spin": "singlet", "reacting_bonds": ["Si–F 1.61 Å, order 1.06"], "charges_e": ["Si +0.33"], "dipole_D": 1.31, "symmetry_number": 1}}, "reaction_enthalpy_at_298_K_kJ_mol": {"ωB97M-V": -190.3, "PW6B95-D3(BJ)": -176.3, "PBE0-D3(BJ)": -166.8, "r²SCAN-D4": -134.3, "CCSD(T)": -162.5, "range": "56.0 kJ/mol, 34% of their mean size", "signs": "agree"}, "of_which_zero_point_kJ_mol": -0.6, "reaction_entropy_at_298_K_J_mol_K": 58.0, "ωB97M-V_reaction_free_energy_at_1_bar_kJ_mol": {"100 °C": -211.6, "200 °C": -216.8, "300 °C": -221.9, "400 °C": -226.8}, "paths": [{"whole_spin": "quartet", "tries": 240, "path": "None was found, which doesn't show that the reaction is slow.", "lowest_complexes_found": [{"what": "the reactants' complex", "enthalpy_over_the_free_reactants_at_298_K_kJ_mol": {"ωB97M-V": -254.9, "PW6B95-D3(BJ)": -233.5, "PBE0-D3(BJ)": -212.5, "r²SCAN-D4": -157.5, "range": "97.4 kJ/mol, 45% of their mean size", "signs": "agree"}, "entropy_at_298_K_J_mol_K": -105.5, "parting": ["Rh–F 2.08 Å, order 0.30", "Si–H 1.47 Å, order 0.94"], "forming": ["Rh–H 3.55 Å, order 0.00", "Si–F 1.72 Å, order 0.67"], "charge_on_the_first_reactants_atoms_e": -0.34, "spin_on_them": 2.03}]}], "doubts": ["Some of these results are doubtful; see the notes after them."], "notes_on_the_results": {"doubts": ["CCSD(T) is unsure for RhHF5, whose T1 diagnostic is 0.085.", "In ωB97X-D3(BJ) RhHF5 has a doublet form at least 350 kJ/mol lower, in which a new F–H bond has formed and a ligand has left the Rh, so it may not last."]}, "run_times": ["search over shapes, conformers and spins, with the learned potential OrbMol-v2, 4 runs (7 to 8 atoms): 16 to 31 s each on 4 vCPUs (AMD EPYC, Intel Xeon).", "ωB97X-D3(BJ) relaxations and vibrations, and single points in four functionals, in PySCF, 2 runs (7 atoms): 6,149 to 8,030 s each on 16 vCPUs (AMD EPYC).", "ωB97X-D3(BJ) relaxations and vibrations, and single points in four functionals, in PySCF, 2 runs (8 atoms): 60 to 95 s each on 4 vCPUs (AMD EPYC).", "search for a reaction's path, with the learned potential OrbMol-v2, 2 runs (15 atoms): 387 to 678 s each on 16 vCPUs (AMD EPYC).", "ωB97X-D3(BJ) relaxation of a complex, its vibrations, and single points in four functionals, in PySCF (15 atoms): 2,600 s on 16 vCPUs (AMD EPYC).", "CCSD(T) in a triple-zeta basis, and MP2 in that and a quadruple-zeta one, in PySCF, 2 runs (7 atoms): 4,445 to 5,362 s each on 16 vCPUs (AMD EPYC).", "CCSD(T) in a triple-zeta basis, and MP2 in that and a quadruple-zeta one, in PySCF, 2 runs (8 atoms): 59 to 89 s each on 4 vCPUs (AMD EPYC)."]}